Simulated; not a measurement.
{"material": "I4₁/amd HfSiO₄(110) on C2/c YNbO₄(010)", "family": "junctions of semiconductors and insulators", "design": {"substrate": "YNbO4", "film": "HfSiO4", "fit": 1}, "method": "One abrupt interface between two stoichiometric slabs in vacuum, at 0 K, with the film strained to the substrate. Indices are on the axes of each space group's standard setting. Each crystal was relaxed beforehand in r²SCAN+rVV10 in VASP. The learned potential PET-MAD ranked its faces and endings, and with D3 chose the arrangement, and but for magnetic metals and some other magnets set the film's thinning and inner displacements and each slab's far face, which DFT holds as they are. r²SCAN+rVV10 in our DFT code (PAW, 480 eV, dipole correction) relaxed up to 6 Å on each side of the interface, and the same atoms of each slab alone, for up to three pairs of endings. The values are those of the pair with the highest work of separation less the cost of its two cuts, which is the potential's less what the bare slabs gain in DFT. Band edges are those of the unstrained bulk crystals in HSE06, plus any spin–orbit shift from r²SCAN in VASP, lined up by the atoms' potentials in each slab's middle, and followed to the interface along any field there.", "check_against_measurements": {"summary": "The valence offsets were compared with published measurements on 103 pairs, whatever face was measured, and the conduction offsets on 40, many of them derived from measured gaps. They were 0.91 and 0.93 eV off (root mean square). Half of the valence offsets were within 0.38 eV, but 19 missed by over 1 eV, and the worst by 3.9 eV. Sorted afterwards, those with a face that is said to be made neutral by a partly filled plane, or with a warning of a field, did no better than predicting no change, and those with a gap of over 6 eV were about 1.2 eV off. The work and the dipole are unchecked. About a fifth of the library was added after this comparison: most of its magnets, ordered alloys and semimetals, every crystal of over 24 atoms, and those with Pr, Nd or a noble gas.", "properties": {"valence offset": {"bar": "missed, with a mean error in a change of 0.92 eV, against a bar of 0.35 and 1.76 for predicting no change", "least_change_taken_as_resolved": "0.95 eV"}, "conduction offset": {"bar": "missed, with a mean error in a change of 0.70 eV, against a bar of 0.35 and 1.42 for predicting no change", "least_change_taken_as_resolved": "0.95 eV"}}}, "known_limit": "Our DFT code often warns that a k-mesh, which is shifted off Γ, lacks the crystal's symmetry. For 107 bulk crystals with that warning, the HSE06 gaps were within 0.1 eV of VASP's. Its effect on the slabs is untested.", "warnings": ["Nothing tests how far the two crystals would react in time, or whether this interface could be grown. Other faces, endings or oxygen contents can give very different values."], "substrate": {"formula": "YNbO4", "space_group": "C2/c", "lattice_lengths_A": [7.042, 10.927, 5.073], "face": "(010)", "cells_in_the_ending": 1, "outer_planes_before_relaxing": "O₂, YNb at 1.0 Å, O₂ at 2.0 Å, O₂ at 2.7 Å", "on_the_relaxed_bare_face": "each element's outermost atom lies at a depth of 0.0 Å for O, 1.0 Å for Y and 1.1 Å for Nb", "hse06_gap_eV": 5.18, "r2scan_rvv10_gap_without_spin_orbit_coupling_eV": 4.1, "spin_orbit_coupling_included": true, "bare_ionisation_energy_eV": 8.47, "bare_electron_affinity_eV": 3.29}, "film": {"formula": "HfSiO4", "space_group": "I4_1/amd", "lattice_lengths_A": [6.557, 6.557, 5.963], "face": "(110)", "cells_in_the_ending": 1, "outer_planes_before_relaxing": "O₂, HfSi at 0.9 Å, O₂ at 1.7 Å, O₂ at 2.3 Å", "on_the_relaxed_bare_face": "each element's outermost atom lies at a depth of 0.0 Å for O, 0.8 Å for Si and 1.1 Å for Hf", "note": "The lattice lengths are the unstrained crystal's, and the bare levels the strained film's.", "hse06_gap_eV": 7.29, "r2scan_rvv10_gap_without_spin_orbit_coupling_eV": 6.06, "spin_orbit_coupling_included": true, "bare_ionisation_energy_eV": 9.46, "bare_electron_affinity_eV": 2.17}, "fit": "2 cells of HfSiO₄(110) on 2 of YNbO₄(010), with [1-1-1] along [101], in 53.5 Å² and 192 atoms; the film is strained by +0.9% and −4.2% in the plane and +2.1% along its normal", "values": {"valence_offset_eV": -0.22, "conduction_offset_eV": 1.89, "work_of_separation_J_per_m2": 1.08, "shortest_distance_across_A": 2.07, "interface_dipole_eV": 0.77, "alignment": "straddling (type I), with the lower conduction edge in YNbO₄ and the higher valence edge in YNbO₄"}, "standard_errors": {}, "definitions": {"valence_offset_eV": "The film's valence edge less the substrate's.", "conduction_offset_eV": "The film's conduction edge less the substrate's.", "work_of_separation_J_per_m2": "The energy to part the interface into two relaxed slabs, with the film still strained.", "shortest_distance_across_A": "The shortest distance between an atom of the substrate and one of the film.", "interface_dipole_eV": "How far joining raises the film's levels against the substrate's, from where a common vacuum level puts them."}, "search": ["the learned potential PET-MAD, with D3's dispersion, relaxed 32 placings, and has a work of separation of 1.09 J/m² for this one", "YNbO₄ ends, before relaxing and in one cell of its face, in O₂, YNb at 1.0 Å, O₂ at 2.0 Å, O₂ at 2.7 Å", "HfSiO₄ ends, before relaxing and in one cell of its face, in O₂, HfSi at 0.9 Å, O₂ at 1.7 Å, O₂ at 2.3 Å"], "other_endings": [], "bonding": "shortest distance across 2.07 Å (Hf–O, the film's atom first); contacts within 1.17 times their covalent radii and 0.7 Å of both atoms' shortest: Hf–O 7.5 per nm² at 2.07–2.42 Å, O–Nb 3.7 per nm² at 2.21–2.41 Å, O–Y 5.6 per nm² at 2.28–2.48 Å, Si–Y 1.9 per nm² at 2.91 Å", "structure": {"cell_A": [[0.401, 5.27, 0.0], [-10.146, 0.0, 0.0], [0.0, 0.0, 53.76]], "symbols": "O O Y Nb O O O O Nb Y O O O O Y Nb O O O O Nb Y O O O O Y Nb O O O O Nb Y O O O O Y Nb O O O O Nb Y O O O O Y Nb O O O O Nb Y O O O O Y Nb O O O O Nb Y O O O O Y Nb O O O O Nb Y O O O O Y Nb O O O O Nb Y O O O O Hf Si O O O O Hf Si O O O O Hf Si O O O O Hf Si O O O O Hf Si O O O O Hf Si O O O O Hf Si O O O O Hf Si O O O O Hf Si O O O O Hf Si O O O O Hf Si O O O O Hf Si O O O O Hf Si O O O O Hf Si O O O O Hf Si O O O O Hf Si O O", "substrate_atoms": 96, "positions_from_the_learned_potential_A": [[0.15, 4.18, 6.72], [-2.28, 1.1, 6.72], [-3.6, 2.64, 7.71], [-1.27, 0.0, 7.77], [-2.09, 4.0, 8.6], [-0.04, 1.26, 8.6], [-2.63, 1.31, 9.41], [-4.57, 3.96, 9.41], [-3.8, 0.0, 10.18], [-1.07, 2.64, 10.43], [-5.01, 0.84, 11.31], [-2.2, 4.43, 11.3], [-2.41, 1.79, 12.19], [-4.8, 3.48, 12.19], [-0.87, 5.27, 13.09], [-3.6, 2.64, 13.33], [-4.76, 1.34, 14.15], [-2.44, 3.93, 14.15], [0.09, 3.93, 14.84], [-2.23, 1.34, 14.84], [-1.07, 2.64, 15.66], [-3.8, 0.0, 15.91], [-2.26, 3.48, 16.8], [0.13, 1.79, 16.8], [0.33, 4.43, 17.65], [-2.46, 0.84, 17.65], [-3.6, 2.64, 18.55], [-0.87, 5.27, 18.79], [-2.03, 3.97, 19.61], [-0.11, 1.3, 19.61], [-2.64, 1.3, 20.31], [-4.56, 3.97, 20.31], [-3.8, 0.0, 21.13], [-1.07, 2.64, 21.37], [-5.0, 0.84, 22.27], [-2.21, 4.43, 22.27], [-2.42, 1.77, 23.11], [-4.8, 3.46, 23.11], [-1.26, 0.0, 23.99], [-3.65, 2.56, 24.25], [-4.73, 1.22, 25.14], [-2.42, 3.81, 25.03], [0.13, 4.01, 25.65], [-2.22, 1.29, 25.84], [-1.01, 2.65, 26.53], [-3.36, 4.98, 26.71], [-1.65, 4.07, 27.65], [-9.84, 2.22, 27.74], [-4.92, 4.18, 6.72], [-7.35, 1.1, 6.72], [-8.68, 2.64, 7.71], [-6.34, 0.0, 7.77], [-7.16, 4.0, 8.6], [-5.11, 1.26, 8.6], [-7.7, 1.31, 9.41], [-9.65, 3.96, 9.41], [-8.88, 0.0, 10.18], [-6.14, 2.64, 10.43], [0.06, 0.84, 11.31], [-7.27, 4.43, 11.3], [-7.48, 1.79, 12.19], [-9.87, 3.48, 12.19], [-5.94, 5.27, 13.09], [-8.68, 2.64, 13.33], [-9.84, 1.34, 14.15], [-7.52, 3.93, 14.15], [-4.98, 3.93, 14.84], [-7.3, 1.34, 14.84], [-6.14, 2.64, 15.66], [-8.88, 0.0, 15.91], [-7.33, 3.48, 16.8], [-4.95, 1.79, 16.8], [-4.75, 4.43, 17.65], [-7.54, 0.84, 17.65], [-8.68, 2.64, 18.55], [-5.94, 5.27, 18.79], [-7.1, 3.97, 19.61], [-5.18, 1.3, 19.61], [-7.72, 1.3, 20.31], [-9.64, 3.97, 20.31], [-8.88, 0.0, 21.13], [-6.14, 2.64, 21.37], [-10.07, 0.84, 22.27], [-7.28, 4.43, 22.27], [-7.46, 1.84, 23.16], [-9.84, 3.49, 23.07], [-5.95, 5.27, 24.03], [-8.64, 2.75, 24.27], [-9.89, 1.48, 25.08], [-7.58, 4.11, 25.08], [-5.01, 3.76, 25.72], [-7.29, 1.46, 25.77], [-5.89, 2.36, 26.79], [-8.95, 0.17, 26.68], [-6.97, 2.5, 28.26], [-5.26, 0.8, 27.73], [-4.7, 4.87, 47.04], [-1.82, 4.96, 47.04], [-5.9, 3.6, 45.97], [-3.26, 4.92, 46.25], [-3.68, 3.65, 45.27], [-3.25, 0.92, 45.27], [-5.57, 2.2, 44.54], [-1.36, 2.36, 44.54], [-3.46, 2.28, 43.73], [-6.1, 0.96, 43.65], [-4.74, 0.7, 42.82], [-2.18, 3.86, 42.81], [-2.38, 1.22, 42.21], [-4.55, 3.34, 42.21], [-3.26, 4.92, 41.32], [-5.9, 3.6, 41.36], [-1.17, 5.02, 40.45], [-5.35, 4.82, 40.46], [-2.92, 3.5, 39.83], [-4.01, 1.07, 39.83], [-6.1, 0.97, 38.96], [-3.46, 2.28, 38.93], [-2.11, 2.05, 38.06], [-4.81, 2.51, 38.06], [-4.61, 5.15, 37.49], [-1.91, 4.68, 37.49], [-5.9, 3.6, 36.58], [-3.26, 4.92, 36.62], [-3.81, 3.71, 35.71], [-3.12, 0.86, 35.72], [-5.56, 2.18, 35.09], [-1.37, 2.39, 35.1], [-3.46, 2.28, 34.23], [-6.1, 0.96, 34.19], [-4.76, 0.72, 33.3], [-2.18, 3.87, 33.32], [-2.42, 1.22, 32.66], [-4.51, 3.37, 32.71], [-3.25, 4.93, 31.74], [-5.89, 3.6, 31.9], [-1.13, 4.97, 30.96], [-5.34, 4.76, 30.92], [-2.86, 3.54, 30.25], [-4.16, 1.22, 30.12], [-6.25, 1.0, 29.55], [-3.41, 2.38, 29.23], [-2.02, 1.82, 28.63], [-4.29, 3.14, 28.09], [-9.97, 2.24, 47.04], [-7.1, 2.32, 47.04], [-1.02, 0.97, 45.97], [-8.54, 2.28, 46.25], [-8.96, 1.02, 45.27], [-8.12, 3.55, 45.27], [-0.3, 4.84, 44.54], [-6.23, 5.0, 44.54], [-8.34, 4.92, 43.73], [-0.83, 3.6, 43.65], [-9.62, 3.34, 42.82], [-7.45, 1.23, 42.81], [-7.25, 3.86, 42.21], [-9.82, 0.7, 42.21], [-8.54, 2.28, 41.32], [-1.03, 0.96, 41.36], [-6.45, 2.39, 40.45], [-0.48, 2.18, 40.46], [-8.19, 0.86, 39.83], [-8.88, 3.7, 39.83], [-0.83, 3.6, 38.96], [-8.34, 4.92, 38.93], [-6.98, 4.68, 38.06], [-9.69, 5.15, 38.06], [-9.89, 2.51, 37.49], [-7.18, 2.05, 37.49], [-1.03, 0.97, 36.58], [-8.54, 2.28, 36.62], [-9.08, 1.07, 35.71], [-7.99, 3.5, 35.72], [-0.28, 4.82, 35.09], [-6.25, 5.02, 35.1], [-8.34, 4.92, 34.23], [-0.83, 3.6, 34.19], [-9.61, 3.33, 33.37], [-7.47, 1.24, 33.39], [-7.23, 3.89, 32.75], [-9.86, 0.68, 32.79], [-8.54, 2.26, 31.91], [-1.03, 0.92, 31.87], [-6.46, 2.35, 31.08], [-0.45, 2.15, 31.02], [-8.24, 0.75, 30.53], [-8.79, 3.56, 30.35], [-0.76, 3.47, 29.47], [-8.35, 4.87, 29.53], [-7.13, 5.0, 28.46], [-9.67, 4.99, 28.62]], "relaxed_positions_A": [[0.15, 4.18, 6.72], [-2.28, 1.1, 6.72], [-3.6, 2.64, 7.71], [-1.27, 0.0, 7.77], [-2.09, 4.0, 8.6], [-0.04, 1.26, 8.6], [-2.63, 1.31, 9.41], [-4.57, 3.96, 9.41], [-3.8, 0.0, 10.18], [-1.07, 2.64, 10.43], [-5.01, 0.84, 11.31], [-2.2, 4.43, 11.3], [-2.41, 1.79, 12.19], [-4.8, 3.48, 12.19], [-0.87, 5.27, 13.09], [-3.6, 2.64, 13.33], [-4.76, 1.34, 14.15], [-2.44, 3.93, 14.15], [0.09, 3.93, 14.84], [-2.23, 1.34, 14.84], [-1.07, 2.64, 15.66], [-3.8, 0.0, 15.91], [-2.26, 3.48, 16.8], [0.13, 1.79, 16.8], [0.33, 4.43, 17.65], [-2.46, 0.84, 17.65], [-3.6, 2.64, 18.55], [-0.87, 5.27, 18.79], [-2.03, 3.97, 19.61], [-0.11, 1.3, 19.61], [-2.64, 1.3, 20.31], [-4.56, 3.97, 20.31], [-3.8, 0.0, 21.13], [-1.07, 2.64, 21.37], [-5.0, 0.84, 22.27], [-2.21, 4.43, 22.27], [-2.43, 1.76, 23.11], [-4.8, 3.46, 23.1], [-1.26, -0.0, 23.99], [-3.65, 2.56, 24.24], [-4.74, 1.23, 25.13], [-2.41, 3.81, 25.03], [0.13, 4.0, 25.65], [-2.23, 1.29, 25.83], [-1.02, 2.64, 26.54], [-3.35, 4.98, 26.72], [-1.64, 4.08, 27.65], [-9.83, 2.21, 27.71], [-4.92, 4.18, 6.72], [-7.35, 1.1, 6.72], [-8.68, 2.64, 7.71], [-6.34, 0.0, 7.77], [-7.16, 4.0, 8.6], [-5.11, 1.26, 8.6], [-7.7, 1.31, 9.41], [-9.65, 3.96, 9.41], [-8.88, 0.0, 10.18], [-6.14, 2.64, 10.43], [0.06, 0.84, 11.31], [-7.27, 4.43, 11.3], [-7.48, 1.79, 12.19], [-9.87, 3.48, 12.19], [-5.94, 5.27, 13.09], [-8.68, 2.64, 13.33], [-9.84, 1.34, 14.15], [-7.52, 3.93, 14.15], [-4.98, 3.93, 14.84], [-7.3, 1.34, 14.84], [-6.14, 2.64, 15.66], [-8.88, 0.0, 15.91], [-7.33, 3.48, 16.8], [-4.95, 1.79, 16.8], [-4.75, 4.43, 17.65], [-7.54, 0.84, 17.65], [-8.68, 2.64, 18.55], [-5.94, 5.27, 18.79], [-7.1, 3.97, 19.61], [-5.18, 1.3, 19.61], [-7.72, 1.3, 20.31], [-9.64, 3.97, 20.31], [-8.88, 0.0, 21.13], [-6.14, 2.64, 21.37], [-10.07, 0.84, 22.27], [-7.28, 4.43, 22.27], [-7.47, 1.83, 23.15], [-9.84, 3.49, 23.07], [-5.96, 5.27, 24.03], [-8.64, 2.75, 24.27], [-9.9, 1.47, 25.08], [-7.57, 4.1, 25.09], [-5.01, 3.77, 25.71], [-7.3, 1.47, 25.76], [-5.9, 2.36, 26.77], [-8.96, 0.16, 26.67], [-6.98, 2.51, 28.25], [-5.27, 0.8, 27.72], [-4.69, 4.87, 47.03], [-1.82, 4.96, 47.02], [-5.89, 3.6, 45.96], [-3.26, 4.92, 46.24], [-3.68, 3.65, 45.26], [-3.24, 0.92, 45.26], [-5.57, 2.21, 44.52], [-1.36, 2.37, 44.53], [-3.46, 2.29, 43.71], [-6.1, 0.97, 43.64], [-4.74, 0.7, 42.81], [-2.18, 3.86, 42.8], [-2.38, 1.23, 42.2], [-4.54, 3.34, 42.2], [-3.26, 4.92, 41.31], [-5.9, 3.6, 41.35], [-1.17, 5.03, 40.44], [-5.35, 4.82, 40.44], [-2.92, 3.5, 39.82], [-4.01, 1.07, 39.82], [-6.1, 0.97, 38.95], [-3.46, 2.28, 38.92], [-2.11, 2.05, 38.05], [-4.81, 2.52, 38.05], [-4.61, 5.15, 37.48], [-1.91, 4.69, 37.47], [-5.9, 3.6, 36.57], [-3.26, 4.92, 36.61], [-3.81, 3.71, 35.7], [-3.12, 0.87, 35.71], [-5.55, 2.18, 35.08], [-1.37, 2.39, 35.08], [-3.46, 2.28, 34.22], [-6.1, 0.97, 34.18], [-4.76, 0.72, 33.29], [-2.17, 3.87, 33.31], [-2.42, 1.23, 32.65], [-4.5, 3.37, 32.7], [-3.25, 4.94, 31.74], [-5.88, 3.6, 31.89], [-1.14, 4.98, 30.95], [-5.33, 4.77, 30.91], [-2.85, 3.53, 30.24], [-4.14, 1.22, 30.1], [-6.24, 1.01, 29.53], [-3.4, 2.38, 29.21], [-2.01, 1.84, 28.59], [-4.3, 3.13, 28.08], [-9.97, 2.24, 47.03], [-7.09, 2.33, 47.02], [-1.02, 0.97, 45.96], [-8.53, 2.29, 46.24], [-8.95, 1.02, 45.26], [-8.11, 3.56, 45.26], [-0.29, 4.84, 44.52], [-6.23, 5.0, 44.53], [-8.33, 4.92, 43.71], [-0.82, 3.6, 43.64], [-9.61, 3.34, 42.81], [-7.45, 1.23, 42.8], [-7.25, 3.86, 42.2], [-9.82, 0.7, 42.2], [-8.53, 2.29, 41.31], [-1.02, 0.97, 41.35], [-6.45, 2.39, 40.44], [-0.48, 2.18, 40.44], [-8.19, 0.87, 39.82], [-8.88, 3.71, 39.82], [-0.82, 3.6, 38.95], [-8.33, 4.92, 38.92], [-6.98, 4.68, 38.05], [-9.68, 5.15, 38.05], [-9.88, 2.51, 37.48], [-7.18, 2.05, 37.47], [-1.02, 0.97, 36.57], [-8.53, 2.28, 36.61], [-9.08, 1.07, 35.7], [-7.99, 3.5, 35.71], [-0.28, 4.82, 35.08], [-6.24, 5.02, 35.08], [-8.33, 4.92, 34.22], [-0.82, 3.6, 34.18], [-9.6, 3.33, 33.36], [-7.47, 1.24, 33.38], [-7.23, 3.89, 32.74], [-9.86, 0.69, 32.78], [-8.54, 2.26, 31.9], [-1.03, 0.93, 31.86], [-6.45, 2.35, 31.06], [-0.45, 2.16, 31.01], [-8.23, 0.76, 30.52], [-8.78, 3.57, 30.34], [-0.75, 3.49, 29.47], [-8.34, 4.87, 29.52], [-7.12, 5.0, 28.45], [-9.67, 4.99, 28.62]], "largest_force_eV_per_A": 0.071}, "run_times": ["structure search with the learned potential PET-MAD and D3 (192 atoms): 482 s on 16 vCPUs (Intel Xeon).", "r²SCAN+rVV10 potentials and edges of a bulk crystal in our DFT code, 2 runs (12 atoms): 5 to 7 s each on 16 vCPUs (AMD EPYC).", "HSE06 band edges of a bulk crystal in our DFT code, 2 runs (12 atoms): 24 to 29 s each on 16 vCPUs (Intel Xeon).", "r²SCAN+rVV10 relaxation of a slab in our DFT code, 3 runs (96 to 192 atoms): 70 to 526 s each on 16 vCPUs (AMD EPYC).", "r²SCAN+rVV10 single point of a slab in our DFT code, 3 runs (96 to 192 atoms): 19 to 127 s each on 16 vCPUs (AMD EPYC)."]}